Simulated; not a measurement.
{"formula": "Ag3BS3", "space_group": "C2/c", "property": "effective masses", "method": {"name": "r²SCAN without spin–orbit coupling or phonons, as the bare bands' conductivity masses, averaged over each edge's carriers at 300 K", "program": "The DFT code and BoltzTraP2 26.3.1", "known_error": "In our tests against HSE06 with spin–orbit coupling, r²SCAN's mean masses were 8% off for the electrons of 12 semiconductors and 13% off for the holes of nine, which were mostly too light."}, "notes": ["A carrier's mass is the harmonic mean over directions.", "The distance to the next band is the least at one k-point, among the states within 0.1 eV of the edge.", "Coordinates of k are in the reciprocal axes of the conventional cell.", "The remaining notes are on the crystal's structure and ground state.", "r²SCAN puts Cu's and Ag's filled d levels too high, so such a compound's gap is typically 0.6 to 1.1 eV too narrow, and can close."], "structure": {"cell": {"a": 11.382, "b": 6.394, "c": 15.301, "beta": 101.56}, "sites": [["Ag", "8f", 0.0756, 0.2477, 0.1404], ["Ag", "8f", 0.0759, 0.1297, 0.9566], ["Ag", "8f", 0.1501, 0.239, 0.7855], ["B", "8f", 0.2312, 0.2294, 0.6258], ["S", "8f", 0.0873, 0.3561, 0.6244], ["S", "8f", 0.129, 0.1402, 0.326], ["S", "8f", 0.2408, 0.037, 0.084]], "relaxed_in": "r²SCAN", "starting_structure": "a guess, made by putting other elements into another crystal's structure, and relaxing or resizing it with learned potentials"}, "values": {"electron_mass_mₑ": 0.39, "electron_masses_by_direction_mₑ": {"at 20° from [101]": 0.32, "along b": 0.4, "at 3° from [10−1]": 0.5}, "electron_density_of_states_mass_mₑ": 0.38, "effective_density_of_conduction_states_at_300_K_per_cm3": 6e+18, "conduction_bottom_at": "Γ", "distance_to_the_next_conduction_band_eV": 0.6, "hole_mass_mₑ": 1.4, "hole_masses_by_direction_mₑ": {"along b": 0.83, "at 7° from the normal to the bc plane": 1.3, "at 7° from c": 7.0}, "hole_density_of_states_mass_mₑ": 3.1, "effective_density_of_valence_states_at_300_K_per_cm3": 1.3e+20, "valence_top_at": "near k = (0, 0.6, 0)", "distance_to_the_next_valence_band_eV": 0.0}, "ground_state": {"method": "r²SCAN", "program": "dft", "energy_above_hull_meV_per_atom": 0, "magnetic_order": "none"}, "run_times": {"this_property": ["r²SCAN single point with band energies, 6 runs (28 atoms, 24 k-points): from 13 s (bands at 36 k-points) to 64 s (bands at 266 k-points) on 16 vCPUs (AMD EPYC), summing to 4.7 min.", "r²SCAN single point with band energies (28 atoms, 24 k-points, bands at 1 k-point): 20 s on 4 vCPUs (AMD EPYC).", "BoltzTraP2, band interpolation and Boltzmann transport (28 atoms, 6 bands, 715 irreducible k-points): 16 s on 4 vCPUs (AMD EPYC).", "Together these used 77 vCPU-minutes."]}}